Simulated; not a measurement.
{"formula": "EuCuCmTe3", "space_group": "Cmcm", "property": "a calculation that gave no result", "of": {"calculation": "magnetocrystalline anisotropy", "settings": {"functional": "r2SCAN", "self-consistent": true}}, "method": {"name": "magnetocrystalline anisotropy, for the crystal as relaxed in r²SCAN+rVV10", "program": "dft"}, "notes": ["The remaining notes are on the crystal's structure and ground state.", "Nearly all the compounds of Cm from which the hull is built are copies of like elements' compounds, so a missing competing phase is likelier than usual.", "r²SCAN can make the volume of a compound of divalent Eu 5% too small.", "r²SCAN puts europium's filled 4f states too high, so the real gap may be much wider than r²SCAN's.", "With spin–orbit coupling a gap in r²SCAN+rVV10 is usually too narrow, so it needn't be nearer the real one than the gap without.", "r²SCAN+rVV10 can choose the wrong magnetic order, or give one to a crystal that really has none."], "caution": "The crystal's structure or ground state is in some doubt; see the notes after the results.", "structure": {"cell": {"a": 4.322, "b": 14.263, "c": 11.422}, "sites": [["Eu", "4c", 0, 0.2454, 0.25], ["Cu", "4c", 0, 0.5287, 0.25], ["Cm", "4a", 0, 0, 0], ["Te", "4c", 0, 0.9185, 0.25], ["Te", "8f", 0, 0.3551, 0.5712]], "relaxed_in": "r²SCAN+rVV10", "starting_structure": "a guess, made by putting other elements into another crystal's structure, with its cell estimated from like compounds, by learned potentials and a fit to DFT's volumes"}, "ground_state": {"method": "r²SCAN+rVV10", "program": "dft", "energy_above_hull_meV_per_atom": 0, "magnetic_order": "ferrimagnetic", "kind_of_order_is_decided_in_this_method": false}, "notes_on_the_results": {"notes": ["The anisotropy is not settled, since it is an oxide, a chalcogenide or a halide of Eu with under 0.5 eV of gap in r²SCAN, which is often false, as semilocal functionals put Eu's filled f levels too high, and then spoils the anisotropy; and since second variation fails for a 5f shell, and self-consistent runs alone aren't made for an order of so low a symmetry. The finest k-mesh has 81 points, with 192 empty bands and a smearing of 0.05 eV.", "The remaining notes are on the crystal's structure and ground state.", "The magnetic order is undecided, since the lowest states are too close to rank with confidence.", "The gap depends on the order: in r²SCAN+rVV10 and on the same k-points, another state, with opposed spins and no net moment, has a gap that is 0.05 eV wider."]}, "run_times": {"this_calculation": ["r²SCAN single point with force-theorem magnetic anisotropy (12 atoms, 81 k-points, spin-polarised): 7.4 min on 16 vCPUs (Intel Xeon).", "pymatgen, Ewald sums of magnetic dipoles: 1 s on 4 vCPUs (Intel Xeon).", "Together these used 2.0 vCPU-hours."]}}